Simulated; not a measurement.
{"property": "ideal shear strength", "host": "P", "host_structure": "black-phosphorus-type", "load": "shear on (0 1 0) along [1 0 0]", "series": ["Ideal strengths of black-phosphorus-type P", "The ideal strength of black-phosphorus-type crystals in shear on (0 1 0) along [1 0 0]"], "definition": "The crystal's (0 1 0) planes, whose normal is z, are sheared evenly towards [1 0 0], which is x, with its atoms and the other five stresses relaxed. The ideal strength is the first peak of the true stress against the engineering strain, along a path that keeps the cell's periodicity and the symmetry that the load leaves. It is an upper bound for a crystal with no defects, and real ones usually fail far below it.", "method": "r²SCAN+rVV10, rev-vdW-DF2 and optB88-vdW each relaxed the crystal and followed its own path, in VASP 6.6.1 (a patched build), in a cell of 4 atoms with 1,296 k-points and Gaussian smearing of 0.1 eV. All values are from plane waves to 600 eV and the PAW dataset P_h. Stresses were corrected for the basis's Pulay stress. An optimiser of ours relaxed whatever the load's symmetry leaves free, until what was left should change the stress by about 1% or 0.02 GPa, though a point, even the peak, can be some 6% high where the crystal is about to give way. The highest point was then nudged, within that symmetry, and relaxed again more tightly. A fall of under 2% or 0.03 GPa isn't counted as a peak. The peak is the highest calculated point, so its strain can be off by half a step, and its stress can be about 2% low. The runs had no spin, and at the highest stress a start from parallel moments found no lower state. r²SCAN+rVV10's path was tested near its highest stress, and further back if it was unstable there. The test took the phonons by finite displacements (Phonopy), at the 8 wavevectors of a supercell of 32 atoms with 32 k-points, and long waves in every direction from the elastic constants under that stress. It misses instabilities at other wavevectors, and any that has healed by that strain. Wavevectors are in the conventional cell's reciprocal vectors. Gaps are those on the k-mesh. There is no spin–orbit coupling, zero-point motion or temperature.", "known_errors": "On the cases calculated so far, the main method missed its check against published measurements, most of them taken from abstracts or at second hand: a crystal's lowest limit in shear differed from the stress at an indenter's first pop-in by 38% (1.9 GPa) at the median of 22 crystals, and was the higher in 12, and the order was right in 83% of the pairs whose measurements differ by over 30%. In a sample of cases, a finer k-mesh with less smearing moved most peaks by under 1%, but several metals' by up to 7%. Where a curve pauses, the mesh can also decide whether that pause counts as the first peak, and so change the value severalfold. Single points in a second code, our DFT code, on the same structures gave most peak stresses within 2%, and all over 1 GPa within 6%. ", "peak_stress_GPa": {"r2SCAN+rVV10": 1.06, "rev-vdW-DF2": 0.95, "optB88-vdW": 0.78}, "agreement": "The methods span 0.28 GPa, or 30% of their mean size.", "strain_at_the_peak_percent": {"r2SCAN+rVV10": 11.4, "rev-vdW-DF2": 10.5, "optB88-vdW": 10.5}, "how_the_path_ends": {"r2SCAN+rVV10, rev-vdW-DF2 and optB88-vdW": "The stress passes through a smooth peak."}, "earlier_instability": "In r²SCAN+rVV10 the path becomes unstable at about 7.8% strain and 0.96 GPa, which is 91% of its highest stress, by a long elastic wave that runs along about (0, 0, 1) in x, y and z and moves the atoms along (0, 1, 0). Beyond that the crystal would leave this path. It may fail there, or turn into a less symmetric form that carries more, which wasn't followed.", "peak_stress_over_modulus_under_this_load_r2SCAN+rVV10": 0.065, "unstrained_crystal": {"space_group": "Cmce (64)", "conventional_cell_to_which_the_indices_refer": {"r2SCAN+rVV10": {"a_ang": 3.3, "b_ang": 10.681, "c_ang": 4.464}, "rev-vdW-DF2": {"a_ang": 3.33, "b_ang": 10.51, "c_ang": 4.356}, "optB88-vdW": {"a_ang": 3.338, "b_ang": 10.724, "c_ang": 4.471}}, "modulus_under_this_load_from_the_elastic_constants_r2SCAN+rVV10_GPa": 16.4, "the_same_from_a_parabola_through_the_path's_first_three_points_r2SCAN+rVV10_GPa": 17.0, "structure_r2SCAN+rVV10": {"cell_ang": [[1.65, 0.0, -5.34], [1.65, 0.0, 5.34], [0.0, -4.464, 0.0]], "atoms_ang": ["P 1.650 -0.380 -4.282", "P 1.650 -2.612 -1.058", "P 1.650 -1.852 1.058", "P 1.650 -4.084 4.282"]}}, "path_r2SCAN+rVV10": {"columns": ["strain_percent", "stress_GPa", "energy_meV_per_atom", "volume_change_percent", "strain_along_z_percent", "the_P–P_bond_that_stretches_most_ang", "space_between_layers_ang", "gap_eV"], "rows": ["0.0 | 0.0 | 0.0 | 0.0 | 0.0 | 2.249 | 3.223 | 0.01", "1.4 | 0.23 | 0.2 | 0.0 | 0.0 | 2.249 | 3.225 | 0.02", "3.5 | 0.55 | 1.2 | 0.2 | 0.3 | 2.249 | 3.238 | 0.02", "7.0 | 0.92 | 4.4 | 1.0 | 1.0 | 2.25 | 3.277 | 0.04", "8.8 | 1.02 | 6.5 | 1.4 | 1.5 | 2.251 | 3.302 | 0.05", "10.5 | 1.06 | 8.7 | 1.9 | 2.1 | 2.252 | 3.33 | 0.06", "11.4 | 1.06 | 9.9 | 2.2 | 2.3 | 2.252 | 3.344 | 0.06", "12.7 | 1.04 | 11.6 | 2.6 | 2.7 | 2.252 | 3.366 | 0.05", "14.0 | 1.02 | 13.2 | 3.0 | 3.2 | 2.253 | 3.388 | 0.05"]}, "tests_of_stability_r2SCAN+rVV10": {"columns": ["strain_percent", "lowest_phonon", "stiffness_of_the_softest_long_wave_GPa"], "rows": ["7.0 | 2.85 THz at q = (0, 1, 0.5) | 0.5", "8.8 | 2.86 THz at q = (0, 1, 0.5) | -0.6", "10.5 | 2.88 THz at q = (0, 1, 0.5) | -1.7"]}, "path_rev-vdW-DF2_strain_percent_and_stress_GPa": "0.0 0.0; 1.4 0.23; 3.5 0.54; 7.0 0.88; 8.8 0.95; 10.5 0.95; 11.4 0.94; 12.2 0.92; 14.0 0.85", "path_optB88-vdW_strain_percent_and_stress_GPa": "0.0 0.0; 1.4 0.18; 3.5 0.42; 7.0 0.7; 8.8 0.76; 10.5 0.78; 12.2 0.76; 14.0 0.72", "at_the_highest_stress_r2SCAN+rVV10": {"space_group": "P2_1/c (14)", "stresses_xx_yy_zz_yz_xz_xy_GPa_tension_positive": [0.01, 0.0, -0.01, 0.0, 1.06, 0.0], "bonds_in_the_cell_with_their_lengths_unstrained_and_here_ang": ["4 P–P: 2.21 to 2.21", "2 P–P: 2.25 to 2.25"], "structure": {"cell_ang": [[1.04, 0.0, -5.464], [2.255, 0.0, 5.464], [0.0, -4.463, 0.0]], "atoms_ang": ["P 1.043 -0.379 -4.404", "P 1.645 -2.611 -1.060", "P 1.651 -1.852 1.060", "P 2.252 -4.084 4.404"]}}, "run_times": ["r²SCAN+rVV10 relaxation of the crystal, in VASP (4 atoms): 580 s on 16 vCPUs (AMD EPYC).", "r²SCAN+rVV10 relaxations along the path, in VASP, 2 runs (4 atoms): 520 to 1,317 s each on 16 vCPUs (AMD EPYC).", "r²SCAN+rVV10 single point at the peak, and a trial of moments, in VASP (4 atoms): 313 s on 16 vCPUs (Intel Xeon).", "r²SCAN+rVV10 phonons and stiffness of the unstrained crystal, in VASP (32 atoms): 1,477 s on 32 vCPUs (AMD EPYC).", "r²SCAN+rVV10 phonons and stiffness of the strained crystal, in VASP, 3 runs (32 atoms): 1,534 to 1,693 s each on 32 vCPUs (AMD EPYC).", "rev-vdW-DF2 relaxation of the crystal, in VASP (4 atoms): 295 s on 16 vCPUs (AMD EPYC).", "rev-vdW-DF2 relaxations along the path, in VASP (4 atoms): 959 s on 16 vCPUs (AMD EPYC).", "optB88-vdW relaxation of the crystal, in VASP (4 atoms): 227 s on 16 vCPUs (AMD EPYC).", "optB88-vdW relaxations along the path, in VASP (4 atoms): 953 s on 16 vCPUs (AMD EPYC)."]}